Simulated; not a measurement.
{"subject": "Diffusion of Re along the Σ3 (112)[1-10] symmetric tilt boundary of Mo (bcc)", "series": ["Solutes and the host's own atoms diffusing along the Σ3 (112)[1-10] symmetric tilt boundary of Mo (bcc), in which the moving element changes", "Diffusion of Re along grain boundaries of Mo (bcc), in which the boundary changes", "Diffusion of Re along the Σ3 (112)[1-10] symmetric tilt boundary of metals, in which the host changes"], "method": "Plane-wave PAW r²SCAN, at a cutoff of 450 eV, with no spin–orbit coupling, zero-point energy, tunnelling or entropy. The periodic cell has 120 sites and one defect, 8.9 Å from its images. Its size is fixed, as are the atoms at its second boundary, 12.9 Å away. The perfect crystal's cell has 128 sites, and meshes that are about as dense. A learned potential proposed the defect's forms and the hops between them, some of several atoms at once, within about 4.5 Å of the boundary. An optimiser of ours then relaxed on r²SCAN's forces the forms that might be lowest, and the forms and saddles of the lowest routes, aiming at 0.03 eV/Å, on 6 k-points and with a Gaussian smearing of 0.25 eV. Those runs had no spin. It passed by those of the host's hops that the potential, corrected by the case's DFT results, put about 0.3 eV or more under their route's top. Hops in which atoms pass from site to site in a ring round the cell were left out. Each relaxed hop was traced from end to end, in steps that move no atom by more than about 1 Å, so a short one may have no points but its ends and its top. No frequencies were calculated. Each energy is a single point on 30 k-points, with a search for lower electronic states, extrapolated from a smearing of 0.15 eV. There the program solves a few k-points and interpolates to the rest, and the search's trials take a coarser mesh. The other methods are such single points on r²SCAN's deciding structures, on 30 k-points, scaled to their own volume of Mo: PBEsol (330 eV, lengths × 0.9932) and RPBE (330 eV, lengths × 1.008). Lengths, charges and moments are r²SCAN's. A route is a chain of hops that carries Re on without end, at least partly along the named direction, and its migration barrier is its highest point over that defect's lowest form. A guest and its vacancy or extra atom travel together, within about half the cell's width, so routes on which they part are left out. Each activation energy counts from the lowest state in its own cell, so where the boundary binds the mover it can have a higher one than the crystal and still carry more. An activation energy adds the cost of forming that defect from the lowest state of Re in the same cell, with the host's atoms taken from or given to the perfect crystal.", "known_errors": "In random cases without a gap, a second search, twice as hard and on another potential, changed the easiest direction's value by 0.03 eV on average (2% of the mean value), and by over 0.1 eV in 4 of 32, and the other direction's by 0.02 eV on average (1% of the mean value), and by over 0.1 eV in 3 of 32. In tests, mostly of metals' grain boundaries, a new search in a cell of about twice the area changed the easiest direction's value by 0.15 eV on average (8% of the mean value), and by over 0.1 eV in 7 of 12, and the other direction's by 0.13 eV on average (6% of the mean value), and by over 0.1 eV in 3 of 11. One ordered boundary or interface at 0 K isn't a real one, which is more disordered and has many routes.", "lab_check": "This sort missed its lab check, of activation energies in metals. Differences between guests in one metal were off by 0.41 eV, or 148% of their measured size. Differences between metals' self-diffusion were off by 0.50 eV, or 54% of their measured size. Most guests' measurements are of the triple product, which includes segregation, and were compared with the route's top over the guest in the perfect crystal. The median of three of our higher-energy boundaries stood for a polycrystal. Each was taken in its easiest direction, though a real polycrystal needs the harder ones too.", "clean_boundary": {"method": "r²SCAN", "crystal": "bcc", "sigma": 3, "disorientation_deg": 60.0, "energy_J_m2": 0.627, "excess_volume_A": 0.07, "work_of_separation_J_m2": 5.64, "roomiest_hole_radius_A": 1.95, "roomiest_hole_radius_in_the_bulk_A": 1.76, "repeat_in_coincidence_cells": 1, "found_by": "A search of 3,682 trials on interatomic potentials, ranked by the learned PET-MAD, varied the grains' slide, the boundary's number of atoms and its repeat, at the crystal's composition. r²SCAN relaxed the lowest candidates, and this is the lowest of those that ended soundly, or the simplest that ties with it."}, "in_the_perfect_crystal": [{"defect": "Re on a site", "searched": {"PET-MAD": {"starts": 5, "forms": 1}, "r²SCAN": {"forms": 1}}, "forms": [{"form": "A", "Re": {"neighbours_A": {"Mo": [2.72, 2.72, 2.72, 2.72, 2.72, 2.73, 2.73, 2.73, 3.14, 3.14, 3.14, 3.14, 3.14, 3.14]}, "next_atom_beyond_those_A": 4.45, "Voronoi_volume_A3": 15.6, "from_the_nearest_Mo_site_A": 0.0, "Bader_charge_e": -0.83}, "over_the_lowest_form_eV": {"r²SCAN": 0.0}}], "lowest_form_over_the_lowest_state_of_Re_here_eV": {"r²SCAN": 0.0, "PBEsol": 0.0, "RPBE": 0.0}}, {"defect": "Re in place of Mo, with one Mo vacancy", "searched": {"PET-MAD": {"starts": 25, "forms": 7, "paths": 17}, "r²SCAN": {"forms": 2, "paths": 1}}, "forms": [{"form": "A", "Re": {"neighbours_A": {"Mo": [2.69, 2.69, 2.69, 2.69, 2.75, 2.75, 2.75, 2.75, 3.14, 3.14, 3.14, 3.14, 3.18]}, "next_atom_beyond_those_A": 4.4, "Voronoi_volume_A3": 15.8, "from_the_nearest_Mo_site_A": 0.04, "Bader_charge_e": -0.88}, "emptiest_Mo_site_before_it_was_emptied": {"neighbours_A": {"Mo": [2.73, 2.73, 2.73, 2.73, 2.73, 2.73, 2.73, 2.73, 3.15, 3.15, 3.15, 3.15, 3.15, 3.15]}, "next_atom_beyond_those_A": 4.46, "Voronoi_volume_A3": 15.6}, "nearest_atom_to_that_site_now_A": 2.7, "Re_to_that_A": 3.11, "over_the_lowest_form_eV": {"r²SCAN": 0.0}}, {"form": "B", "Re": {"neighbours_A": {"Mo": [2.69, 2.7, 2.7, 2.7, 2.72, 2.72, 2.72, 3.13, 3.13, 3.13, 3.14, 3.14, 3.14]}, "next_atom_beyond_those_A": 4.44, "Voronoi_volume_A3": 16.9, "from_the_nearest_Mo_site_A": 0.01, "Bader_charge_e": -0.75}, "emptiest_Mo_site_before_it_was_emptied": {"neighbours_A": {"Mo": [2.73, 2.73, 2.73, 2.73, 2.73, 2.73, 2.73, 2.73, 3.15, 3.15, 3.15, 3.15, 3.15, 3.15]}, "next_atom_beyond_those_A": 4.46, "Voronoi_volume_A3": 15.6}, "nearest_atom_to_that_site_now_A": 2.7, "Re_to_that_A": 2.74, "over_the_lowest_form_eV": {"r²SCAN": 0.05}}], "lowest_form_over_the_lowest_state_of_Re_here_eV": {"r²SCAN": 2.89, "PBEsol": 2.83, "RPBE": 2.6}, "main_hops": [{"hop": 1, "between_forms": ["B", "B"], "atoms_that_move_A": [["Re", 2.75]], "Re_at_the_top": {"neighbours_A": {"Mo": [2.65, 2.65, 2.65, 2.65, 2.65, 2.65]}, "next_atom_beyond_those_A": 3.36, "Voronoi_volume_A3": 19.1, "Bader_charge_e": -0.56}, "top_over_its_two_ends_eV": {"r²SCAN": [1.63, 1.63]}, "top_over_the_lowest_form_eV": {"r²SCAN": 1.68}}], "lowest_route_in_any_direction": {"hops_in_a_repeat": 5, "repeat_A": 2.74, "highest_hop": 1, "migration_barrier_eV": {"r²SCAN": 1.68, "PBEsol": 1.49, "RPBE": 1.44}}}, {"defect": "Re as an interstitial, or on a site beside an interstitial Mo atom", "not_calculated": "The learned potential put this defect's forms, and any routes that it found, over 1 eV above another's."}], "at_the_boundary": [{"defect": "Re on a site", "searched": {"PET-MAD": {"starts": 20, "forms": 4}, "r²SCAN": {"forms": 3}}, "forms": [{"form": "A", "Re": {"height_A": 1.37, "neighbours_A": {"Mo": [2.68, 2.7, 2.7, 2.7, 2.72, 2.72, 2.77, 2.77, 3.11, 3.13, 3.13, 3.16, 3.16]}, "next_atom_beyond_those_A": 3.86, "Voronoi_volume_A3": 15.7, "from_the_nearest_Mo_site_A": 0.02, "Bader_charge_e": -0.81}, "over_the_lowest_form_eV": {"r²SCAN": 0.0}}], "lowest_form_over_the_lowest_state_of_Re_here_eV": {"r²SCAN": 0.0, "PBEsol": 0.0, "RPBE": 0.0}}, {"defect": "Re in place of Mo, with one Mo vacancy", "searched": {"PET-MAD": {"starts": 111, "forms": 87, "paths": 136}, "r²SCAN": {"forms": 16, "paths": 5}}, "forms": [{"form": "A", "Re": {"height_A": 0.03, "neighbours_A": {"Mo": [2.7, 2.71, 2.73, 2.74, 2.74, 2.75, 2.75, 2.77, 3.11, 3.15, 3.15, 3.16, 3.2]}, "next_atom_beyond_those_A": 4.42, "Voronoi_volume_A3": 16.2, "from_the_nearest_Mo_site_A": 0.03, "Bader_charge_e": -0.84}, "emptiest_Mo_site_before_it_was_emptied": {"height_A": 1.36, "neighbours_A": {"Mo": [2.69, 2.71, 2.71, 2.72, 2.73, 2.73, 2.77, 2.77, 3.13, 3.14, 3.14, 3.17, 3.17]}, "next_atom_beyond_those_A": 3.85, "Voronoi_volume_A3": 15.9}, "nearest_atom_to_that_site_now_A": 2.55, "Re_to_that_A": 3.16, "over_the_lowest_form_eV": {"r²SCAN": 0.0}}, {"form": "B", "Re": {"height_A": 2.6, "neighbours_A": {"Mo": [2.65, 2.69, 2.7, 2.72, 2.73, 2.74, 2.74, 2.74, 3.12, 3.13, 3.13, 3.15, 3.17]}, "next_atom_beyond_those_A": 4.4, "Voronoi_volume_A3": 15.7, "from_the_nearest_Mo_site_A": 0.03, "Bader_charge_e": -0.87}, "emptiest_Mo_site_before_it_was_emptied": {"height_A": 1.36, "neighbours_A": {"Mo": [2.69, 2.71, 2.71, 2.72, 2.73, 2.73, 2.77, 2.77, 3.13, 3.14, 3.14, 3.17, 3.17]}, "next_atom_beyond_those_A": 3.85, "Voronoi_volume_A3": 15.9}, "nearest_atom_to_that_site_now_A": 2.56, "Re_to_that_A": 3.11, "over_the_lowest_form_eV": {"r²SCAN": 0.03}}, {"form": "C", "Re": {"height_A": 1.38, "neighbours_A": {"Mo": [2.66, 2.66, 2.67, 2.68, 2.69, 2.77, 2.78, 3.06, 3.14, 3.14, 3.14, 3.14]}, "next_atom_beyond_those_A": 3.75, "Voronoi_volume_A3": 17.1, "from_the_nearest_Mo_site_A": 0.03, "Bader_charge_e": -0.74}, "emptiest_Mo_site_before_it_was_emptied": {"height_A": 1.36, "neighbours_A": {"Mo": [2.69, 2.71, 2.71, 2.72, 2.73, 2.73, 2.77, 2.77, 3.13, 3.14, 3.14, 3.17, 3.17]}, "next_atom_beyond_those_A": 3.85, "Voronoi_volume_A3": 15.9}, "nearest_atom_to_that_site_now_A": 2.56, "Re_to_that_A": 2.71, "over_the_lowest_form_eV": {"r²SCAN": 0.05}}, {"form": "D", "Re": {"height_A": 1.36, "neighbours_A": {"Mo": [2.64, 2.67, 2.68, 2.71, 2.71, 2.74, 2.74, 3.11, 3.11, 3.11, 3.17, 3.17]}, "next_atom_beyond_those_A": 3.76, "Voronoi_volume_A3": 17.2, "from_the_nearest_Mo_site_A": 0.01, "Bader_charge_e": -0.7}, "emptiest_Mo_site_before_it_was_emptied": {"height_A": 1.36, "neighbours_A": {"Mo": [2.69, 2.71, 2.71, 2.72, 2.73, 2.73, 2.77, 2.77, 3.13, 3.14, 3.14, 3.17, 3.17]}, "next_atom_beyond_those_A": 3.85, "Voronoi_volume_A3": 15.9}, "nearest_atom_to_that_site_now_A": 2.57, "Re_to_that_A": 2.73, "over_the_lowest_form_eV": {"r²SCAN": 0.07}}, {"form": "E", "Re": {"height_A": 1.37, "neighbours_A": {"Mo": [2.68, 2.68, 2.69, 2.69, 2.71, 2.75, 2.75, 2.78, 3.08, 3.13, 3.13, 3.16, 3.16]}, "next_atom_beyond_those_A": 3.82, "Voronoi_volume_A3": 15.7, "from_the_nearest_Mo_site_A": 0.06, "Bader_charge_e": -0.78}, "emptiest_Mo_site_before_it_was_emptied": {"height_A": 1.36, "neighbours_A": {"Mo": [2.69, 2.71, 2.71, 2.72, 2.73, 2.73, 2.77, 2.77, 3.13, 3.14, 3.14, 3.17, 3.17]}, "next_atom_beyond_those_A": 3.85, "Voronoi_volume_A3": 15.9}, "nearest_atom_to_that_site_now_A": 2.56, "Re_to_that_A": 5.25, "over_the_lowest_form_eV": {"r²SCAN": 0.07}}, {"form": "F", "Re": {"height_A": 2.6, "neighbours_A": {"Mo": [2.69, 2.7, 2.7, 2.71, 2.71, 2.71, 2.72, 3.1, 3.12, 3.14, 3.15, 3.15, 3.16]}, "next_atom_beyond_those_A": 4.41, "Voronoi_volume_A3": 16.9, "from_the_nearest_Mo_site_A": 0.02, "Bader_charge_e": -0.75}, "emptiest_Mo_site_before_it_was_emptied": {"height_A": 1.36, "neighbours_A": {"Mo": [2.69, 2.71, 2.71, 2.72, 2.73, 2.73, 2.77, 2.77, 3.13, 3.14, 3.14, 3.17, 3.17]}, "next_atom_beyond_those_A": 3.85, "Voronoi_volume_A3": 15.9}, "nearest_atom_to_that_site_now_A": 2.56, "Re_to_that_A": 2.71, "over_the_lowest_form_eV": {"r²SCAN": 0.09}}, {"form": "G", "Re": {"height_A": 1.37, "neighbours_A": {"Mo": [2.65, 2.69, 2.69, 2.71, 2.72, 2.74, 2.74, 3.1, 3.12, 3.13, 3.14, 3.16]}, "next_atom_beyond_those_A": 3.85, "Voronoi_volume_A3": 17.1, "from_the_nearest_Mo_site_A": 0.02, "Bader_charge_e": -0.73}, "emptiest_Mo_site_before_it_was_emptied": {"height_A": 2.61, "neighbours_A": {"Mo": [2.71, 2.71, 2.72, 2.73, 2.73, 2.73, 2.73, 2.76, 3.14, 3.14, 3.14, 3.14, 3.15, 3.19]}, "next_atom_beyond_those_A": 4.44, "Voronoi_volume_A3": 15.6}, "nearest_atom_to_that_site_now_A": 2.67, "Re_to_that_A": 2.71, "over_the_lowest_form_eV": {"r²SCAN": 0.5}}], "lowest_form_over_the_lowest_state_of_Re_here_eV": {"r²SCAN": 2.6, "PBEsol": 2.6, "RPBE": 2.38}, "main_hops": [{"hop": 1, "between_forms": ["C", "D"], "atoms_that_move_A": [["Re", 2.71]], "Re_at_the_top": {"height_A": 1.31, "neighbours_A": {"Mo": [2.61, 2.64, 2.65, 2.76, 2.77, 2.79, 3.05, 3.09, 3.09]}, "next_atom_beyond_those_A": 3.56, "Voronoi_volume_A3": 18.8, "Bader_charge_e": -0.61}, "top_over_its_two_ends_eV": {"r²SCAN": [1.43, 1.41]}, "top_over_the_lowest_form_eV": {"r²SCAN": 1.48}}, {"hop": 2, "between_forms": ["F", "G"], "atoms_that_move_A": [["Re", 2.71]], "Re_at_the_top": {"height_A": 1.78, "neighbours_A": {"Mo": [2.65, 2.65, 2.65, 2.66, 2.67, 2.73]}, "next_atom_beyond_those_A": 3.11, "Voronoi_volume_A3": 18.8, "Bader_charge_e": -0.6}, "top_over_its_two_ends_eV": {"r²SCAN": [1.6, 1.18]}, "top_over_the_lowest_form_eV": {"r²SCAN": 1.69}}], "lowest_route_along_[1-10]": {"hops_in_a_repeat": 12, "repeat_A": {"[1-10]": 4.46, "[11-1]": 0.0}, "highest_hop": 2, "migration_barrier_eV": {"r²SCAN": 1.69, "PBEsol": 1.54, "RPBE": 1.48}}, "lowest_route_along_[11-1]": {"hops_in_a_repeat": 5, "repeat_A": {"[1-10]": 0.0, "[11-1]": 2.73}, "highest_hop": 1, "migration_barrier_eV": {"r²SCAN": 1.48, "PBEsol": 1.35, "RPBE": 1.3}}}, {"defect": "Re as an interstitial, or on a site beside an interstitial Mo atom", "not_calculated": "The learned potential put this defect's forms, and any routes that it found, over 1 eV above another's."}], "result": {"in the perfect crystal": {"carried_in_r²SCAN_by": "Re in place of Mo, with one Mo vacancy", "activation_energy_eV": {"r²SCAN": 4.57, "PBEsol": 4.31, "RPBE": 4.05}}, "along [1-10]": {"carried_in_r²SCAN_by": "Re in place of Mo, with one Mo vacancy", "activation_energy_eV": {"r²SCAN": 4.29, "PBEsol": 4.13, "RPBE": 3.85}}, "along [11-1]": {"carried_in_r²SCAN_by": "Re in place of Mo, with one Mo vacancy", "activation_energy_eV": {"r²SCAN": 4.08, "PBEsol": 3.95, "RPBE": 3.68}}, "segregation_energy_eV_negative_if_bound": {"r²SCAN": -0.15, "PBEsol": -0.15, "RPBE": -0.15}, "easiest_top_over_the_lowest_state_in_the_perfect_crystal_eV": {"r²SCAN": 3.94, "PBEsol": 3.8, "RPBE": 3.53}, "easiest_direction_less_the_perfect_crystal_eV": {"r²SCAN": -0.49, "PBEsol": -0.36, "RPBE": -0.37}, "agreement": "The methods agree on the sign. In r²SCAN, PBEsol and RPBE the activation energy is lower along the boundary. They span 0.13 eV, or 27% of the largest.", "with_the_segregation_energy_counted": {"about": "That difference plus the segregation energy is the change in the activation energy of the flux of Re, while it's dilute and in equilibrium with the perfect crystal. A strongly bound one soon fills its sites, and then gains less.", "easiest_direction_less_the_perfect_crystal_eV": {"r²SCAN": -0.64, "PBEsol": -0.51, "RPBE": -0.51}, "agreement": "The methods agree on the sign. In r²SCAN, PBEsol and RPBE that flux has a lower activation energy along the boundary. They span 0.13 eV, or 20% of the largest."}, "log10_rates": {"about": "The common logarithm of (kT/h) exp(−E/kT), per second, with that activation energy as E. The prefactor is assumed, and entropies and correlation are left out, so it may be off by a few powers of ten.", "at_100_C": {"easiest direction": {"r²SCAN": -42.2, "PBEsol": -40.5, "RPBE": -36.8, "spread": 5.4}, "perfect crystal": {"r²SCAN": -48.8, "PBEsol": -45.3, "RPBE": -41.8, "spread": 7.0}}, "at_400_C": {"easiest direction": {"r²SCAN": -17.4, "PBEsol": -16.4, "RPBE": -14.4, "spread": 3.0}, "perfect crystal": {"r²SCAN": -21.1, "PBEsol": -19.1, "RPBE": -17.2, "spread": 3.9}}}}, "structures": {"of": "Re in place of Mo, with one Mo vacancy, at the boundary, relaxed in r²SCAN", "cell_A": [[8.9117, 0.0, 0.0], [4.4559, 8.186, 0.0], [0.0, 0.0, 25.8702]], "boundary_at_z_A": 12.94, "symbols": "Mo Mo Mo Mo Mo Mo Mo Mo Mo Mo Mo Mo Mo Mo Mo Mo Mo Mo Mo Mo Mo Mo Mo Mo Mo Mo Mo Mo Mo Mo Mo Mo Mo Mo Mo Mo Mo Mo Mo Mo Mo Mo Mo Mo Mo Mo Mo Mo Mo Mo Mo Mo Mo Mo Mo Mo Mo Mo Mo Mo Mo Mo Mo Mo Mo Mo Mo Mo Mo Mo Mo Mo Mo Mo Mo Mo Mo Mo Mo Mo Mo Mo Mo Mo Mo Mo Mo Mo Mo Mo Mo Mo Mo Mo Mo Mo Mo Mo Mo Mo Mo Mo Mo Mo Mo Mo Mo Mo Mo Mo Mo Mo Mo Mo Mo Mo Mo Mo Re", "lowest_form_A": [[2.23, 0.47, 0.0], [0.0, 2.27, 1.36], [0.0, 2.27, 24.51], [6.68, 0.47, 0.0], [4.46, 2.27, 1.36], [4.46, 2.27, 24.51], [6.68, 3.2, 0.0], [4.46, 5.0, 1.36], [4.46, 5.0, 24.51], [6.68, 5.92, 0.0], [4.46, 7.73, 1.36], [4.46, 7.73, 24.51], [11.14, 3.2, 0.0], [8.91, 5.0, 1.36], [8.91, 5.0, 24.51], [11.14, 5.92, 0.0], [8.91, 7.73, 1.36], [8.91, 7.73, 24.51], [2.23, 1.37, 2.62], [-0.0, 0.45, 3.91], [2.22, 2.27, 5.19], [-0.0, 1.37, 6.48], [2.23, 0.46, 7.78], [-0.0, 2.25, 9.09], [2.21, 1.35, 10.37], [-0.01, 0.47, 14.13], [2.21, 1.36, 15.51], [-0.0, 2.28, 16.78], [2.22, 0.46, 18.09], [-0.0, 1.36, 19.38], [2.22, 2.27, 20.68], [-0.0, 0.45, 21.96], [2.23, 1.37, 23.25], [6.68, 1.37, 2.62], [4.46, 0.45, 3.91], [6.68, 2.27, 5.19], [4.45, 1.36, 6.49], [6.68, 0.47, 7.78], [4.45, 2.28, 9.07], [6.69, 1.36, 10.35], [4.45, 0.46, 11.57], [6.66, 2.27, 12.91], [4.45, 0.46, 14.27], [6.69, 1.37, 15.52], [4.45, 2.28, 16.81], [6.68, 0.46, 18.09], [4.45, 1.37, 19.39], [6.68, 2.27, 20.68], [4.45, 0.45, 21.96], [6.68, 1.37, 23.25], [6.68, 4.1, 2.62], [4.45, 3.18, 3.91], [6.68, 5.01, 5.19], [4.45, 4.09, 6.49], [6.69, 3.19, 7.77], [4.45, 5.01, 9.06], [6.68, 4.09, 10.33], [4.44, 3.23, 11.59], [6.67, 4.99, 12.93], [4.44, 3.17, 14.28], [6.68, 4.09, 15.54], [4.45, 5.01, 16.81], [6.68, 3.19, 18.1], [4.45, 4.1, 19.38], [6.68, 5.0, 20.68], [4.45, 3.18, 21.96], [6.68, 4.1, 23.25], [6.68, 6.83, 2.62], [4.45, 5.91, 3.91], [6.68, 7.73, 5.19], [4.45, 6.83, 6.5], [6.68, 5.92, 7.77], [4.45, 7.75, 9.07], [6.65, 6.83, 10.34], [4.45, 5.97, 11.57], [6.67, 7.73, 12.93], [4.45, 5.92, 14.27], [6.67, 6.83, 15.51], [4.45, 7.74, 16.78], [6.68, 5.92, 18.09], [4.45, 6.83, 19.39], [6.68, 7.73, 20.68], [4.45, 5.91, 21.96], [6.68, 6.83, 23.25], [11.14, 4.1, 2.62], [8.91, 3.18, 3.91], [11.14, 5.0, 5.19], [8.91, 4.09, 6.5], [11.13, 3.19, 7.78], [8.91, 5.01, 9.07], [11.14, 4.08, 10.34], [8.92, 3.14, 11.6], [11.13, 4.99, 12.94], [8.91, 3.19, 14.26], [11.13, 4.09, 15.53], [8.9, 5.02, 16.81], [11.13, 3.19, 18.09], [8.91, 4.09, 19.38], [11.14, 5.0, 20.68], [8.91, 3.18, 21.96], [11.14, 4.1, 23.25], [11.14, 6.83, 2.62], [8.91, 5.91, 3.91], [11.14, 7.73, 5.2], [8.91, 6.82, 6.48], [11.14, 5.92, 7.78], [8.9, 7.73, 9.06], [11.16, 6.83, 10.34], [8.9, 5.89, 11.59], [11.14, 7.72, 12.93], [8.9, 5.94, 14.28], [11.14, 6.83, 15.51], [8.9, 7.75, 16.81], [11.14, 5.92, 18.09], [8.91, 6.82, 19.39], [11.14, 7.73, 20.68], [8.91, 5.9, 21.96], [11.14, 6.83, 23.25], [2.24, 2.26, 12.91]], "top_of_the_easiest_route_A": [[2.23, 0.47, 0.0], [0.0, 2.27, 1.36], [0.0, 2.27, 24.51], [6.68, 0.47, 0.0], [4.46, 2.27, 1.36], [4.46, 2.27, 24.51], [6.68, 3.2, 0.0], [4.46, 5.0, 1.36], [4.46, 5.0, 24.51], [6.68, 5.92, 0.0], [4.46, 7.73, 1.36], [4.46, 7.73, 24.51], [11.14, 3.2, 0.0], [8.91, 5.0, 1.36], [8.91, 5.0, 24.51], [11.14, 5.92, 0.0], [8.91, 7.73, 1.36], [8.91, 7.73, 24.51], [2.23, 1.36, 2.62], [-0.0, 0.43, 3.91], [2.22, 2.25, 5.19], [-0.0, 1.34, 6.47], [2.23, 0.43, 7.77], [-0.0, 2.22, 9.02], [2.24, 1.3, 10.33], [2.27, 2.31, 12.95], [-0.01, 0.53, 14.14], [2.2, 1.42, 15.52], [-0.01, 2.32, 16.78], [2.22, 0.5, 18.08], [-0.0, 1.4, 19.38], [2.22, 2.3, 20.68], [-0.0, 0.46, 21.96], [2.23, 1.38, 23.25], [6.68, 1.36, 2.62], [4.45, 0.43, 3.91], [6.68, 2.25, 5.19], [4.45, 1.33, 6.49], [6.68, 0.43, 7.77], [4.45, 2.24, 9.05], [6.66, 1.31, 10.33], [4.45, 0.38, 11.6], [6.62, 2.31, 12.95], [4.45, 0.52, 14.28], [6.7, 1.42, 15.52], [4.45, 2.33, 16.82], [6.68, 0.5, 18.09], [4.45, 1.4, 19.39], [6.68, 2.3, 20.68], [4.45, 0.46, 21.96], [6.68, 1.38, 23.25], [6.68, 4.09, 2.62], [4.45, 3.16, 3.91], [6.68, 4.98, 5.19], [4.45, 4.07, 6.49], [6.68, 3.15, 7.77], [4.45, 4.98, 9.05], [6.71, 4.02, 10.36], [4.45, 3.19, 11.57], [6.65, 5.02, 12.91], [4.45, 3.24, 14.29], [6.68, 4.14, 15.53], [4.45, 5.06, 16.81], [6.68, 3.23, 18.09], [4.45, 4.13, 19.39], [6.68, 5.03, 20.68], [4.45, 3.19, 21.96], [6.68, 4.11, 23.25], [6.68, 6.82, 2.62], [4.45, 5.89, 3.91], [6.68, 7.71, 5.19], [4.45, 6.8, 6.5], [6.68, 5.88, 7.78], [4.45, 7.72, 9.1], [6.66, 6.77, 10.33], [4.45, 5.89, 11.55], [6.61, 7.77, 12.9], [4.45, 5.97, 14.28], [6.67, 6.88, 15.5], [4.45, 7.78, 16.8], [6.68, 5.96, 18.09], [4.45, 6.86, 19.38], [6.68, 7.75, 20.68], [4.45, 5.92, 21.96], [6.68, 6.84, 23.25], [11.14, 4.09, 2.62], [8.91, 3.16, 3.91], [11.14, 4.98, 5.19], [8.91, 4.07, 6.48], [11.14, 3.16, 7.77], [8.91, 4.94, 9.09], [11.1, 4.02, 10.36], [11.15, 5.02, 12.91], [8.9, 3.29, 14.22], [11.12, 4.14, 15.53], [8.91, 5.07, 16.8], [11.13, 3.23, 18.09], [8.91, 4.12, 19.38], [11.14, 5.03, 20.68], [8.91, 3.19, 21.96], [11.14, 4.11, 23.25], [11.14, 6.82, 2.62], [8.91, 5.89, 3.9], [11.14, 7.71, 5.19], [8.91, 6.78, 6.5], [11.14, 5.88, 7.78], [8.91, 7.68, 9.06], [11.15, 6.77, 10.33], [8.9, 5.81, 11.59], [11.19, 7.77, 12.9], [8.9, 6.02, 14.26], [11.14, 6.88, 15.5], [8.91, 7.79, 16.81], [11.14, 5.96, 18.09], [8.91, 6.86, 19.39], [11.14, 7.76, 20.68], [8.91, 5.92, 21.96], [11.14, 6.84, 23.25], [-0.01, 2.26, 11.63]]}, "run_times": ["search for forms and paths on the learned potential PET-MAD, 11 runs (119 to 129 atoms): 2 to 3,025 s each on 8 vCPUs (AMD EPYC, Intel Xeon).", "search for forms and paths on the learned potential PET-MAD, 2 runs (119 to 121 atoms): 344 to 3,049 s each on 16 vCPUs (Intel Xeon).", "force constants on the learned potential PET-MAD, from which DFT's optimiser starts, 9 runs (119 to 120 atoms): 26 to 189 s each on 8 vCPUs (AMD EPYC, Intel Xeon).", "r²SCAN relaxations of forms, paths and saddles in the DFT code, 9 runs (119 to 120 atoms): 16 to 131 s each on one H100.", "r²SCAN single point, with a search for lower electronic states, in the DFT code, 14 runs (119 to 128 atoms): 36 to 57 s each on one H100.", "PBEsol stresses of the perfect crystal, for its lattice, in the DFT code (1 atoms): 5 s on 16 vCPUs (AMD EPYC).", "PBEsol single point, with a search for lower electronic states, in the DFT code, 10 runs (119 to 128 atoms): 20 to 30 s each on one H100.", "RPBE stresses of the perfect crystal, for its lattice, in the DFT code (1 atoms): 4 s on 16 vCPUs (AMD EPYC).", "RPBE single point, with a search for lower electronic states, in the DFT code, 10 runs (119 to 128 atoms): 18 to 26 s each on one H100.", "r²SCAN single point, with a search for lower electronic states, in the DFT code (120 atoms): 39 s on one H200.", "r²SCAN relaxations of forms, paths and saddles in the DFT code, 4 runs (127 to 128 atoms): 385 to 921 s each on 8 vCPUs (AMD EPYC 9755).", "r²SCAN single point, with a search for lower electronic states, in the DFT code (128 atoms): 265 s on 16 vCPUs (AMD EPYC).", "PBEsol single point, with a search for lower electronic states, in the DFT code (128 atoms): 200 s on 16 vCPUs (AMD EPYC).", "RPBE single point, with a search for lower electronic states, in the DFT code (128 atoms): 136 s on 16 vCPUs (AMD EPYC)."]}